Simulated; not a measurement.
{"material": "amorphous Al₆₁Si₃₂Ti₇ oxide", "family": "silicate, aluminate and oxynitride glasses", "design": {"Al": 61, "Mg": 0, "Sr": 0, "La": 0, "Y": 0, "Sc": 0, "Ta": 0, "Ti": 7, "nitrogen": 0}, "nominal_atomic_percent": {"Al": 22.64, "Si": 11.87, "Ti": 2.6, "O": 62.89}, "method": "One small cell of this glass, which a learned potential quenched from the melt. r²SCAN in the DFT code relaxed the atoms without spin, in a cell whose volume the potential had set, and HSE06 was run on the result. A gap lies between a cell's highest filled and lowest empty levels at Γ, so tail and defect states count. The formation energy is from the elements' crystals and O₂ and N₂ molecules, with no correction. The quench is many orders of magnitude faster than any real melt's, and the glass has no hydrogen or pores, so a deposited film may be denser or lighter. This composition may crystallise or unmix when it is really melted.", "check_against_measurements": "None of these values has been checked against measurements.", "atoms_in_the_cell": {"Al": 18, "O": 49, "Si": 9, "Ti": 2}, "shows_crystalline_order": false, "formation_energy_ev_per_atom": -3.047, "r2scan_gap_ev": 3.452, "hse06_gap_ev": 4.814, "relaxation": {"converged": true, "steps": 6, "energy_change_ev": -0.089, "largest_force_left_ev_per_angstrom": 0.027}, "structure_from_the_learned_potential": {"cubic_cell_side_angstrom": 9.976, "positions_angstrom": {"Al": [[8.017, 8.18, 0.581], [2.617, 7.186, 5.625], [0.903, 0.973, 2.068], [8.003, 0.666, 2.808], [4.921, 5.461, 2.233], [4.388, 9.028, 3.695], [8.479, 3.226, 3.092], [7.594, 8.084, 7.937], [7.659, 3.913, 6.205], [2.857, 4.942, 8.824], [5.188, 7.116, 8.721], [9.43, 6.523, 6.185], [2.964, 4.31, 4.491], [2.282, 2.215, 7.437], [4.476, 4.627, 6.693], [2.208, 3.986, 1.724], [3.346, 2.097, 0.415], [9.711, 5.835, 9.119]], "O": [[3.117, 3.729, 7.523], [8.638, 4.914, 2.79], [4.443, 6.509, 0.881], [0.808, 2.466, 6.561], [8.711, 9.05, 9.162], [4.389, 5.637, 8.229], [1.13, 9.647, 3.186], [5.732, 8.701, 4.856], [7.51, 2.93, 7.563], [9.351, 4.738, 6.319], [2.159, 2.195, 1.792], [9.044, 4.25, 9.256], [6.689, 7.659, 9.507], [1.074, 9.573, 8.034], [3.943, 0.692, 4.019], [3.366, 8.274, 6.751], [2.909, 7.924, 3.978], [5.899, 4.256, 1.515], [6.153, 4.804, 6.021], [3.948, 8.429, 9.322], [7.861, 9.277, 1.835], [0.855, 4.941, 1.481], [6.076, 7.272, 7.153], [2.806, 1.33, 8.925], [8.869, 6.811, 7.845], [7.822, 0.303, 4.446], [4.947, 1.823, 0.917], [0.668, 0.158, 0.582], [3.473, 5.628, 5.563], [4.634, 8.908, 1.995], [0.427, 7.029, 3.019], [3.397, 4.658, 2.838], [0.959, 7.071, 5.737], [7.012, 2.237, 2.649], [3.214, 0.992, 6.543], [1.255, 3.946, 4.437], [4.051, 3.121, 5.225], [7.466, 9.43, 6.87], [5.76, 1.202, 5.858], [9.43, 1.808, 2.597], [9.077, 6.687, 0.734], [9.459, 1.643, 8.789], [8.647, 3.075, 4.866], [7.35, 2.453, 0.143], [1.426, 5.849, 8.782], [2.266, 7.955, 1.43], [8.025, 6.824, 5.173], [5.549, 6.281, 3.65], [3.074, 3.859, 0.203]], "Si": [[1.599, 8.153, 2.917], [0.173, 3.502, 5.542], [3.818, 8.009, 0.969], [8.358, 2.85, 8.917], [9.699, 5.884, 2.084], [9.94, 0.143, 9.136], [6.75, 9.898, 5.537], [6.219, 2.722, 1.252], [4.255, 1.49, 5.353]], "Ti": [[6.285, 6.74, 5.262], [2.872, 9.478, 7.953]]}}, "structure_relaxed_by_dft": {"cubic_cell_side_angstrom": 9.976, "positions_angstrom": {"Al": [[8.026, 8.172, 0.599], [2.59, 7.196, 5.614], [0.918, 0.966, 2.075], [7.999, 0.64, 2.813], [4.946, 5.469, 2.225], [4.386, 9.019, 3.689], [8.475, 3.21, 3.078], [7.582, 8.098, 7.948], [7.652, 3.911, 6.207], [2.857, 4.962, 8.836], [5.203, 7.112, 8.742], [9.408, 6.532, 6.19], [2.973, 4.326, 4.489], [2.275, 2.234, 7.451], [4.478, 4.641, 6.71], [2.213, 3.985, 1.727], [3.354, 2.112, 0.404], [9.723, 5.834, 9.106]], "O": [[3.129, 3.74, 7.535], [8.629, 4.901, 2.773], [4.478, 6.526, 0.856], [0.813, 2.513, 6.572], [8.726, 9.04, 9.176], [4.388, 5.649, 8.241], [1.144, 9.629, 3.176], [5.734, 8.716, 4.858], [7.529, 2.905, 7.554], [9.336, 4.749, 6.325], [2.173, 2.192, 1.794], [9.108, 4.225, 9.214], [6.699, 7.665, 9.521], [1.079, 9.502, 8.039], [3.922, 0.675, 4.032], [3.317, 8.295, 6.749], [2.906, 7.902, 3.966], [5.914, 4.259, 1.494], [6.149, 4.802, 6.027], [3.941, 8.444, 9.321], [7.861, 9.231, 1.879], [0.851, 4.923, 1.473], [6.069, 7.281, 7.158], [2.75, 1.348, 8.942], [8.854, 6.818, 7.842], [7.811, 0.344, 4.466], [4.955, 1.819, 0.897], [0.697, 0.135, 0.589], [3.475, 5.641, 5.574], [4.609, 8.925, 1.983], [0.405, 7.026, 3.007], [3.401, 4.68, 2.836], [0.938, 7.054, 5.719], [6.999, 2.224, 2.644], [3.199, 0.999, 6.562], [1.257, 3.975, 4.436], [4.029, 3.111, 5.222], [7.473, 9.44, 6.876], [5.736, 1.201, 5.877], [9.426, 1.79, 2.58], [9.083, 6.671, 0.726], [9.479, 1.616, 8.793], [8.652, 3.079, 4.86], [7.389, 2.456, 0.151], [1.438, 5.886, 8.772], [2.265, 7.897, 1.426], [8.0, 6.823, 5.162], [5.556, 6.302, 3.638], [3.091, 3.878, 0.213]], "Si": [[1.592, 8.134, 2.902], [0.17, 3.528, 5.542], [3.812, 8.007, 0.962], [8.39, 2.833, 8.909], [9.701, 5.875, 2.071], [9.96, 0.122, 9.151], [6.746, 9.917, 5.554], [6.229, 2.717, 1.239], [4.233, 1.481, 5.357]], "Ti": [[6.271, 6.769, 5.26], [2.862, 9.485, 7.951]]}}, "run_times": ["a learned potential's quench at 7 K/ps in LAMMPS, 4 melts to a run, 4 runs (396 to 399 atoms): 5,288 to 5,336 s each on 4 vCPUs (AMD EPYC).", "a learned potential's quench of 6 small cells in LAMMPS (81 atoms): 313 s on 4 vCPUs (AMD EPYC).", "r²SCAN relaxation, 6 runs (78 to 81 atoms): 13 to 60 s each on 16 vCPUs (AMD EPYC, Intel Xeon).", "r²SCAN single point, 6 runs (78 to 81 atoms): 9 to 15 s each on 16 vCPUs (AMD EPYC, Intel Xeon).", "HSE06 single point, 6 runs (78 to 81 atoms): 17 to 36 s each on 16 vCPUs (AMD EPYC)."]}